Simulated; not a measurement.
{"formula": "Sr3AgBiO6", "space_group": "R-3c", "property": "band gap", "method": {"name": "HSE06, without phonons or spin–orbit coupling, but for the values that name the coupling", "program": "dft", "known_error": "In our tests on 80 compounds of Cu or Ag, HSE06 missed the measured gap by 0.35 eV on average, and was usually too narrow."}, "notes": ["HSE06's band edges were sought on its k-mesh, at points where the ground state's bands lie at or near their edges, and where its own levels pointed to a narrower gap. So a place that symmetry doesn't fix is usually taken from those bands, and is only rough.", "The change that spin–orbit coupling makes to the gap is from HSE06 made self-consistent with it.", "Coordinates of k are in the reciprocal axes of the conventional cell."], "structure": {"cell": {"a": 9.912, "c": 12.046}, "sites": [["Ag", "6a", 0, 0, 0.25], ["Sr", "18e", 0.3471, 0, 0.25], ["Bi", "6b", 0, 0, 0], ["O", "36f", 0.0297, 0.1893, 0.4013]], "relaxed_in": "r²SCAN", "starting_structure": "a guess, made by putting other elements into another crystal's structure, and relaxing or resizing it with learned potentials"}, "values": {"band_gap_eV": 2.59, "gap_type": "indirect", "valence_top_at": "near k = (0.07, 0, 0.81)", "conduction_bottom_at": "Γ", "least_direct_gap_eV": 2.79, "least_direct_gap_at": "Γ", "band_gap_with_spin_orbit_eV": 2.57, "least_direct_gap_with_spin_orbit_eV": 2.77}, "ground_state": {"method": "r²SCAN", "program": "dft", "energy_above_hull_meV_per_atom": 3, "band_gap_eV": 1.56, "band_gap_with_spin_orbit_eV": 1.54, "magnetic_order": "none"}, "run_times": {"this_property": ["HSE06 single point with band energies, 2 runs (22 atoms, bands at 1 k-point): 24 s (3×3×3 k-mesh) and 44 s (32 k-points) on 16 vCPUs (AMD EPYC).", "HSE06+SOC single point with band energies (22 atoms, 3×3×3 k-mesh, bands at 1 k-point): 5.5 min on 16 vCPUs (AMD EPYC).", "Together these used 1.8 vCPU-hours."]}}